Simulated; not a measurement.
{"property": "local vibrational modes of a defect", "host": "hexagonal La₂O₃", "formula": "La2O3", "defect": "Ge on a site of La paired with an interstitial H", "symbol": "Ge_La–H_i", "charge": "+2", "space_group_of_the_host": "P-3m1", "series": ["Local modes of an interstitial H paired with another defect, in hexagonal La₂O₃", "Local modes of Ge_La–H_i in hexagonal La₂O₃, by charge", "Local modes of Ge_La–H_i(+2) across hosts"], "method": "Every value is calculated by DFT, and not measured, in the plane-wave PAW program VASP 6.6.1, and is in the meta-GGA r²SCAN unless it's under another method's name. The cell has 70 sites, on the lattice of r²SCAN in our DFT code, with one mean-value k-point, a cutoff of 500 eV and the PAW files Ge_d, H_GW, La_GW and O_GW_new. Its charge has a uniform background, and its forces no correction for that. Each run began with a rough one in PBEsol, from neutral atoms, whose mismatch in charge can set off a BRMIX warning there. The form and spin that it starts from were the lowest at this charge in HSE06, in a search of many sites, shapes and spins in our DFT code, on an earlier build, in which this charge is stable for some Fermi levels. That leaves out states whose carrier spreads into the host's bands. Such a search misses a lower form in about 4% of cases. r²SCAN relaxed that start, and moved the light atom (H#1) by ±0.02 Å along three axes. The other force constants began as the perfect supercell's in r²SCAN, with guessed springs for new bonds. Those that a local mode needs were then calculated, by further moves along it, until at least 95% of it lay along calculated moves. That analysis is by our own code. To compare methods, the screened hybrid HSE06 and the GGAs PBEsol and RPBE were each set to relax the defect in that cell, and to move it there along the highest of those modes, up to three (only the highest of a degenerate set), allowing for a small change in their shape. All keep that one lattice. Each method's own would change its values. A stretch's anharmonic levels solve Schrödinger's equation on r²SCAN's curve along that mode alone. That leaves out its coupling to bends, rotation and the neighbours' own motion, which matters most for H between two atoms or in a strong hydrogen bond. There is no dispersion term, spin–orbit coupling, temperature or zero-point expansion of the lattice.", "lab_check": "For modes of H, r²SCAN passed a check against 43 measured lines, mostly stretches, in Si, Ge, III–V and II–VI compounds and oxides. Taking the anharmonic fundamental where one is given, it was 3.3% off on average and 12% at worst, and its changes between defects in one host were 15% off, with the right sign in all 61 that were over 3%. Ten of those stretches have only a harmonic value, which was 5% too high on average. With the same anharmonic shifts, HSE06 was about 4% off (mostly too high), PBEsol 6% (mostly too low) and RPBE 3%. Over both H and heavier atoms, 45 isotope shifts were 4.6% off. Most of the measured lines were read in abstracts, reviews and tables, and no mode in a gap of the host's bands was among them.", "known_error": "In 95 defects in oxides, nitrides and other crystals with wide gaps, a cell of about twice this size changed local modes by 0.5% on average and 2.6% at most, but for one that relaxed otherwise. A 2×2×2 k-mesh changed those of about 120 defects by 0.2% on average and 3% at most. Harder PAW files at 950 eV changed 115 defects' modes by 0.5% on average and 7% at most. Moving every atom changed three defects' by at most 0.2%. A mode near a band's edge can count as local in one cell and not in another, and one can be missed if it's weakly localised, above all in a gap, or if it lies mostly on a displaced neighbour. Under 1,000 cm⁻¹ HSE06's values, which come from its forces, are now and then rough. ", "definitions": "A local mode here lies outside the perfect crystal's phonon bands (over 1% above their top, or in a gap and 2.5% clear of them), and has at least 30% of its kinetic energy on the light atoms and their neighbours. The defect's other atoms may have modes of their own, which are given apart, and only where they were calculated and lie over 2% above the bands. The point group is that of the atoms within about 3 Å of the defect, to 0.05 Å. Modes that it makes degenerate are given as one, at their mean, since the cell's shape and its k-points can split them, and can lower the point group too. Wavenumbers are harmonic unless they're called anharmonic, and are for each element's commonest isotope. Whether a mode shows in infrared absorption or Raman scattering isn't calculated. A light atom's force constants and own wavenumbers are with every other atom held, along its three principal axes, and aren't lines of a spectrum. Its quartiles are those of the wavenumbers among which its kinetic energy along that axis is shared once all atoms move. Inside the host's bands these are rough, since they rest mostly on the perfect crystal's force constants, and are no sharp lines. A small v is a vacancy.", "structure_in_r²SCAN": {"shape": "One Ge lies 0.74 Å from a 7-fold site of La, with 4 O at 1.77 to 1.79 Å. One H lies between the sites, with 1 O at 0.97 Å. Those two atoms are 2.49 Å apart. Of the host's other atoms, these have drawn apart: La–O from 2.45 to 3.28 Å.", "point_group": "C1", "atoms_Å": {"H#1": "0.000 0.000 0.000", "O#2": "0.190 -0.695 -0.656", "La#3": "-1.873 -1.655 0.966", "La#4": "-1.897 0.682 -1.992", "La#5": "2.130 -1.643 0.997", "O#6": "-1.267 0.872 1.176", "Ge#7": "0.148 1.780 1.729"}, "largest_force_left_eV/Å": 0.009}, "electrons_in_r²SCAN": {"net_spin_μB": 0, "least_gap_within_one_spin_at_the_k_point_eV": 4.06, "energies_of_other_net_spins_above_it_unrelaxed_eV": {"2 μB": 4.16}}, "top_of_the_host's_phonon_bands_in_r²SCAN": "552 cm⁻¹, from the force constants of a perfect cell of 120 sites. Those lack the long-range field of the longest longitudinal optical waves, which may lie higher, or in a gap. Without that field a gap among the optical bands can also close, and a mode in it then isn't listed.", "local_modes": [{"r²SCAN_wavenumber_cm⁻¹": 3546, "degeneracy": 1, "lies": "542% above the host's phonon bands", "motion": "It mainly stretches O#2–H#1.", "shares_of_its_kinetic_energy": {"H#1": 0.94, "O#2": 0.06}, "moves_for_a_longest_of_1": {"H#1": "-0.17 0.72 0.67", "O#2": "0.01 -0.04 -0.04"}, "changes_of_bonds_with_those_moves": {"H#1–O#2": 1.06, "H#1–La#4": 0.19, "H#1–La#5": 0.31}, "direction_of_H#1's_move": "48° from the c axis", "isotopes_in_r²SCAN": [{"change": "D in place of H at H#1", "wavenumber_cm⁻¹": 2581, "shift_cm⁻¹": -964.9, "ratio_of_H's_to_D's": 1.374}, {"change": "¹⁸O in place of ¹⁶O at O#2", "wavenumber_cm⁻¹": 3534, "shift_cm⁻¹": -11.5}], "anharmonic_in_r²SCAN": {"fundamental_cm⁻¹": "not given, as the stretch pulls on the neighbours too hard for one coordinate to describe it, which makes its harmonic value rough too", "change_in_O#2–H#1_in_Å_and_energy_in_eV": ["-0.255 2.927", "-0.127 0.497", "0.000 0.000", "0.127 0.262", "0.255 0.789", "0.382 1.351", "0.510 1.860"]}, "by_method_cm⁻¹": {"r²SCAN": 3546, "HSE06": 3575, "PBEsol": 3143, "RPBE": 3376}, "methods'_range_as_%_of_their_mean": 12.7}, {"r²SCAN_wavenumber_cm⁻¹": 840, "degeneracy": 1, "lies": "52% above the host's phonon bands", "motion": "H#1 moves across its bond to O#2: a bend, or wag.", "shares_of_its_kinetic_energy": {"H#1": 0.96}, "moves_for_a_longest_of_1": {"H#1": "0.16 0.70 -0.70"}, "changes_of_bonds_with_those_moves": {"H#1–La#3": 0.8, "H#1–La#4": -0.55, "H#1–La#5": 0.52}, "direction_of_H#1's_move": "46° from the c axis", "isotopes_in_r²SCAN": [{"change": "D in place of H at H#1", "wavenumber_cm⁻¹": 606, "shift_cm⁻¹": -233.4, "ratio_of_H's_to_D's": 1.385}], "by_method_cm⁻¹": {"r²SCAN": 840, "HSE06": 877, "PBEsol": 941, "RPBE": 872}, "methods'_range_as_%_of_their_mean": 11.4}, {"r²SCAN_wavenumber_cm⁻¹": 745, "degeneracy": 1, "lies": "35% above the host's phonon bands", "motion": "H#1 moves across its bond to O#2: a bend, or wag.", "shares_of_its_kinetic_energy": {"H#1": 0.67, "O#6": 0.2, "Ge#7": 0.04, "O#2": 0.02}, "moves_for_a_longest_of_1": {"H#1": "0.96 0.00 0.27", "O#6": "-0.09 -0.08 -0.06"}, "changes_of_bonds_with_those_moves": {"H#1–La#3": 0.58, "H#1–La#4": 0.84, "H#1–La#5": -0.81}, "direction_of_H#1's_move": "74° from the c axis", "isotopes_in_r²SCAN": [{"change": "D in place of H at H#1", "no_value": "It then mixes with other modes, or no longer counts as local."}, {"change": "¹⁸O in place of ¹⁶O at O#6", "wavenumber_cm⁻¹": 740, "shift_cm⁻¹": -5.5}], "by_method_cm⁻¹": {"r²SCAN": 745, "HSE06": 782, "PBEsol": 889, "RPBE": 790}, "methods'_range_as_%_of_their_mean": 17.9}], "modes_above_the_bands_on_the_defect's_other_atoms": [{"r²SCAN_wavenumber_cm⁻¹": 729, "atom_with_the_largest_share": "O (33%), 3.9 Å from the nearest light atom, with Ge at 1.79 Å, La at 2.42 Å, La at 2.45 Å, La at 2.45 Å, O at 2.71 Å, O at 2.73 Å and O at 2.82 Å"}, {"r²SCAN_wavenumber_cm⁻¹": 698, "atom_with_the_largest_share": "O (40%), 3.9 Å from the nearest light atom, with Ge at 1.77 Å, La at 2.55 Å, La at 2.61 Å, O at 2.71 Å, La at 2.78 Å, O at 3.04 Å, O at 3.06 Å, O at 3.09 Å, O at 3.12 Å, O at 3.15 Å and O at 3.18 Å"}, {"r²SCAN_wavenumber_cm⁻¹": 663, "atom_with_the_largest_share": "O (42%), 1.9 Å from the nearest light atom, with Ge at 1.77 Å, H at 1.94 Å, La at 2.61 Å, La at 2.68 Å, O at 2.82 Å, O at 2.82 Å, O at 2.93 Å, O at 3.03 Å, O at 3.04 Å, O at 3.22 Å, La at 3.24 Å and O at 3.25 Å"}, {"r²SCAN_wavenumber_cm⁻¹": 648, "atom_with_the_largest_share": "O (48%), 3.9 Å from the nearest light atom, with Ge at 1.79 Å, La at 2.42 Å, La at 2.45 Å, La at 2.45 Å, O at 2.71 Å, O at 2.73 Å and O at 2.82 Å"}], "light_atoms_in_r²SCAN": [{"atom": "H#1", "neighbours_Å": {"O#2": 0.974, "La#3": 2.679, "La#4": 2.834, "La#5": 2.869}, "nearest_N_O_or_F_that_it_faces": "O#6, at 1.94 Å from it and 2.82 Å from O#2, with an angle of 149° at the H", "principal_axes": [{"axis": "-0.17 0.72 0.67", "force_constant_eV/Å²": 43.9, "own_wavenumber_cm⁻¹": 3442, "quartiles_cm⁻¹": [3550, 3550, 3550]}, {"axis": "-0.14 -0.69 0.71", "force_constant_eV/Å²": 2.54, "own_wavenumber_cm⁻¹": 827, "quartiles_cm⁻¹": [840, 840, 840]}, {"axis": "0.98 0.02 0.22", "force_constant_eV/Å²": 1.85, "own_wavenumber_cm⁻¹": 706, "quartiles_cm⁻¹": [660, 750, 750]}], "harmonic_zero_point_energy_saved_by_D_meV": 88}], "bonds_by_method_Å": {"H#1–O#2": {"r²SCAN": 0.974, "HSE06": 0.972, "PBEsol": 1.002, "RPBE": 0.984}, "H#1···O#6": {"r²SCAN": 1.936, "HSE06": 1.901, "PBEsol": 1.747, "RPBE": 1.853}}, "host_crystal": {"primitive_cell_Å": ["3.9352 0.0000 0.0000", "-1.9676 3.4080 0.0000", "0.0000 0.0000 6.1270"], "supercell_matrices": {"70 sites": [[2, -1, 0], [-1, -3, -1], [1, 3, -1]]}}, "run_times": ["r²SCAN relaxation, force constants and local modes, in VASP, in the small cell (71 atoms): 12,823 s on 16 vCPUs (AMD EPYC).", "HSE06 relaxation and displacements, in VASP, in the small cell (71 atoms): 7,141 s on 32 vCPUs (AMD EPYC).", "PBEsol relaxation and displacements, in VASP, in the small cell (71 atoms): 3,439 s on 16 vCPUs (AMD EPYC).", "RPBE relaxation and displacements, in VASP, in the small cell (71 atoms): 2,905 s on 16 vCPUs (AMD EPYC).", "r²SCAN single point at another spin, in VASP, in the small cell (71 atoms): 474 s on 16 vCPUs (Intel Xeon)."]}